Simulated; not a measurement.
{"material": "amorphous Ge₃₉Si₁₅Se₄₆", "family": "chalcogenide glasses", "design": {"Ge": 39, "As": 0, "Sb": 0, "Si": 15, "Ga": 0, "chalcogens": {"Se": 100}}, "nominal_atomic_percent": {"Ge": 39, "Si": 15, "Se": 46.0}, "method": "One small cell of this glass, which a learned potential quenched from the melt. r²SCAN-D3 in the DFT code relaxed the atoms without spin, in a cell whose volume the potential had set, and HSE06 was run on the result. A gap lies between a cell's highest filled and lowest empty levels at Γ. The gap without tail states leaves about four orbitals per hundred atoms out of each band. The formation energy is from the elements' crystals, with no correction. The quench is many orders of magnitude faster than any real melt's, and the glass has no hydrogen or pores, so a deposited film may be denser or lighter. This composition may crystallise or unmix when it is really melted. In tests r²SCAN-D3 lowered the potential's resting cells by 20 to 75 meV/atom, so the potential's structures are approximate.", "check_against_measurements": "None of these values has been checked against measurements.", "atoms_in_the_cell": {"Ge": 31, "Se": 37, "Si": 12}, "shows_crystalline_order": false, "formation_energy_ev_per_atom": -0.144, "r2scan_gap_ev": 1.119, "r2scan_gap_without_tail_states_ev": 1.642, "hse06_gap_ev": 1.471, "hse06_gap_without_tail_states_ev": 2.045, "relaxation": {"converged": true, "steps": 21, "energy_change_ev": -2.575, "largest_force_left_ev_per_angstrom": 0.052}, "structure_from_the_learned_potential": {"cubic_cell_side_angstrom": 12.974, "positions_angstrom": {"Ge": [[2.993, 7.366, 1.141], [1.109, 12.575, 7.47], [3.917, 10.947, 11.024], [1.638, 1.968, 7.743], [8.93, 4.018, 2.063], [11.384, 1.512, 0.017], [1.885, 2.603, 0.327], [10.318, 6.165, 2.612], [0.698, 2.672, 9.862], [5.172, 8.788, 10.854], [9.449, 0.093, 2.311], [0.534, 3.739, 2.121], [8.911, 4.729, 10.62], [2.391, 9.121, 4.015], [11.545, 12.84, 7.227], [6.917, 2.939, 5.341], [4.493, 6.804, 12.168], [8.138, 3.303, 12.677], [1.928, 11.168, 9.348], [7.712, 8.907, 10.877], [5.642, 4.729, 8.654], [12.654, 0.83, 11.026], [4.347, 4.708, 10.787], [2.167, 5.612, 2.928], [0.501, 11.571, 11.303], [6.542, 6.993, 7.945], [5.703, 2.951, 11.975], [3.031, 4.154, 4.99], [12.412, 2.156, 3.89], [2.008, 4.13, 11.284], [6.167, 0.533, 4.451]], "Se": [[2.586, 12.607, 1.377], [12.064, 3.983, 5.556], [1.334, 5.878, 7.826], [5.454, 6.818, 5.653], [10.0, 6.98, 0.317], [7.892, 11.25, 10.154], [9.077, 1.099, 12.396], [8.594, 4.839, 5.993], [1.098, 8.992, 8.714], [7.105, 10.192, 6.551], [8.584, 0.317, 7.187], [0.914, 7.258, 4.156], [11.527, 3.849, 9.488], [6.337, 6.038, 0.57], [3.445, 9.73, 6.07], [5.138, 0.476, 11.559], [9.758, 2.252, 3.611], [7.501, 3.278, 9.269], [11.61, 3.847, 0.562], [0.991, 11.095, 3.942], [10.889, 0.375, 9.512], [4.234, 8.858, 2.553], [4.462, 8.055, 8.718], [7.471, 9.642, 0.292], [4.286, 2.91, 1.107], [11.928, 12.938, 1.733], [0.787, 6.201, 11.422], [8.27, 7.698, 3.416], [6.549, 4.234, 3.221], [4.159, 1.585, 7.514], [11.588, 10.091, 11.345], [10.884, 7.246, 9.088], [6.217, 12.778, 2.135], [1.238, 8.979, 0.595], [10.748, 10.319, 7.447], [9.634, 11.384, 4.155], [2.735, 1.912, 4.012]], "Si": [[7.84, 12.04, 5.385], [3.923, 0.51, 5.384], [2.247, 10.896, 12.819], [7.254, 5.965, 4.605], [8.574, 11.114, 8.028], [4.894, 3.694, 6.577], [12.642, 5.825, 9.452], [11.885, 9.289, 9.256], [4.586, 0.607, 0.777], [7.953, 7.58, 1.048], [2.376, 11.703, 5.657], [1.136, 3.99, 6.496]]}}, "structure_relaxed_by_dft": {"cubic_cell_side_angstrom": 12.974, "positions_angstrom": {"Ge": [[3.064, 7.304, 1.316], [1.126, 12.523, 7.58], [3.766, 10.682, 11.195], [1.629, 1.987, 7.587], [9.464, 4.102, 1.892], [11.411, 1.573, 12.736], [1.742, 2.465, 0.219], [10.458, 6.274, 2.957], [1.059, 2.757, 9.841], [5.472, 8.9, 10.895], [9.428, 0.01, 1.986], [0.472, 3.548, 2.129], [8.919, 3.23, 10.3], [2.359, 9.037, 4.258], [11.652, 12.78, 7.106], [6.492, 3.115, 5.041], [4.711, 7.067, 12.385], [8.175, 3.687, 12.73], [1.911, 11.155, 9.478], [8.014, 9.156, 11.103], [5.606, 4.694, 8.789], [12.787, 0.877, 10.844], [4.36, 5.051, 10.968], [1.856, 5.598, 2.915], [0.431, 11.543, 11.391], [6.814, 6.899, 8.086], [5.808, 3.363, 12.04], [2.855, 4.207, 4.855], [12.257, 2.085, 4.0], [2.084, 4.282, 11.494], [6.108, 0.62, 4.432]], "Se": [[2.582, 12.265, 1.656], [11.918, 4.048, 5.555], [1.546, 5.822, 7.769], [5.487, 6.617, 5.914], [10.356, 7.447, 0.764], [7.792, 11.439, 10.107], [9.023, 1.377, 12.114], [8.454, 4.455, 5.768], [1.014, 9.14, 8.477], [7.09, 10.35, 6.478], [8.519, 0.455, 7.165], [0.794, 7.248, 4.304], [11.912, 3.804, 9.328], [6.844, 6.317, 0.375], [3.59, 9.812, 6.154], [4.954, 12.731, 11.645], [9.714, 2.192, 3.356], [6.492, 2.482, 9.809], [11.582, 3.939, 0.434], [0.897, 10.937, 4.174], [10.977, 0.595, 9.316], [4.228, 8.717, 2.822], [4.697, 7.92, 8.864], [7.589, 9.977, 0.537], [4.198, 2.552, 0.877], [11.896, 12.964, 1.429], [0.843, 6.339, 11.358], [8.346, 7.677, 3.638], [6.222, 4.44, 3.02], [4.084, 1.699, 7.285], [11.468, 10.118, 11.276], [11.0, 7.153, 8.948], [6.295, 12.88, 2.144], [1.189, 8.778, 0.704], [10.654, 10.336, 7.438], [9.55, 11.491, 4.004], [2.595, 1.963, 3.897]], "Si": [[7.873, 12.187, 5.321], [3.802, 0.575, 5.256], [2.085, 10.735, 12.957], [7.15, 5.86, 4.527], [8.516, 11.282, 8.015], [4.751, 4.07, 6.456], [12.855, 5.846, 9.361], [11.841, 9.266, 9.208], [4.448, 0.248, 0.824], [8.21, 7.941, 1.212], [2.391, 11.698, 5.741], [1.026, 4.038, 6.394]]}}, "run_times": ["a learned potential's quench at 0.5 K/ps in LAMMPS, 4 melts to a run, 4 runs (400 atoms): 6,119 to 7,735 s each on 4 vCPUs (AMD EPYC).", "a learned potential's quench of 6 small cells in LAMMPS (80 atoms): 310 s on 4 vCPUs (AMD EPYC).", "r²SCAN-D3 relaxation, 6 runs (79 to 81 atoms): 76 to 370 s each on 16 vCPUs (AMD EPYC, Intel Xeon).", "r²SCAN-D3 single point, 6 runs (79 to 81 atoms): 8 to 23 s each on 16 vCPUs (AMD EPYC, Intel Xeon).", "HSE06 single point, 6 runs (79 to 81 atoms): 19 to 39 s each on 16 vCPUs (AMD EPYC, Intel Xeon)."]}